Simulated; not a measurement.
{"formula": "Sr2NiGe2", "space_group": "C2/m", "property": "orbital make-up of the electronic states", "method": {"name": "r²SCAN, with Löwdin's projections of the states", "program": "our DFT code", "known_error": "In our tests on 61 crystals, our DFT code and VASP agreed within 0.05 eV on a centre and 1 point on a share nine times in ten, but another choice of orbitals often changes a share by 10 to 60% of itself, and typically moves a centre by 0.1 eV, or by 0.3 for an early metal's d and 0.7 for a metal's p."}, "notes": ["Our DFT code projects the states on free atoms' orbitals, made orthogonal by Löwdin's method, and our own script averages over energy, so counts and shares are approximate.", "A shell's centre is the mean energy of the middle 80% of its filled states, over all its element's atoms, and its marks are the means around their 10% and 90% points. Its count includes its share of the bonds, so a formally empty shell has one too.", "Energies are from the Fermi level, and states are counted down to −12 eV, or −17 for Ge 4s and Ge 4p. A shell may have gaps between its marks, so its centre is a mean and needn't be a level. Weight in a distant band can pull a mark far out, and the centre too.", "Densities of states are of both spins, and are converged to about 5%, except beside narrow peaks and in dips. Those at the Fermi level are averaged over about 0.1 eV, so beside a steep edge they take in its tail.", "The rest of the states lies in shells that aren't named, such as most elements' outer s, or in no orbital, as between the atoms. Most metals' empty p shells aren't projected on, so their neighbours' counts and shares take in part of that weight.", "The empty d shell of Sr is projected on for the shares, and not for the counts.", "The d shell of Sr is wide enough to take in part of the neighbours' states, so its weight at the Fermi level can be too high."], "structure": {"cell": {"a": 11.754, "b": 4.332, "c": 10.831, "beta": 118.74}, "sites": [["Sr", "4i", -0.0002, 0, 0.3376], ["Sr", "4i", 0.1873, 0, 0.1082], ["Ni", "4i", 0.2895, 0, 0.652], ["Ge", "4i", 0.3072, 0, 0.4349], ["Ge", "4i", 0.4984, 0, 0.1226]], "relaxed_in": "r²SCAN", "starting_structure": "a guess, made by putting other elements into a structure that a learned potential had relaxed, and scaling its cell"}, "values": {"filled_shells": {"Ni 3d": {"electrons_per_atom": 8.9, "centre_eV": -1.75, "lower_mark_eV": -2.8, "upper_mark_eV": -0.8}, "Ge 4s": {"electrons_per_atom": 1.7, "centre_eV": -8.22, "lower_mark_eV": -9.5, "upper_mark_eV": -5.0}, "Ge 4p": {"electrons_per_atom": 3.5, "centre_eV": -2.06, "lower_mark_eV": -4.2, "upper_mark_eV": -0.4}}, "states_at_the_fermi_level_per_eV_per_atom": 0.6, "mean_states_per_eV_per_atom_in_ranges_from_the_fermi_level": {"−1.5 to 0 eV": 0.86, "−0.3 to 0 eV": 0.71, "0 to 0.3 eV": 0.55, "0 to 1.5 eV": 0.48}, "shares_at_the_fermi_level_percent": {"Ge 4p": 38, "Sr 4d": 29, "Ni 3d": 24, "Ge 4s": 2, "the rest": 7}, "states_at_the_fermi_level_per_eV_per_atom_of_its_element": {"Sr 4d": 0.44, "Ni 3d": 0.73, "Ge 4s": 0.028, "Ge 4p": 0.57}}, "ground_state": {"method": "r²SCAN", "program": "our DFT code", "energy_above_hull_meV_per_atom": 93, "magnetic_order": "none"}, "notes_on_the_results": {"notes": ["Within 1.5 eV of the Fermi level the density of states, per eV and atom and averaged over about 0.1 eV, is highest (1.23) at −1.35 eV. Within 1.5 eV of the Fermi level it is lowest (0.35) at +0.45 eV."]}, "run_times": {"this_property": ["Our DFT code, r²SCAN single point with density of states, 2 runs (10 atoms, 9×9×9 k-mesh, 17×17×17 k-mesh for the density of states): 1.9 to 2.1 min each on 16 vCPUs (AMD EPYC).", "Of these, the runs added for the analysis of the shells (methods run: r²SCAN) used 34 vCPU-minutes.", "Of these, the runs added for the analysis of the Fermi level (methods run: r²SCAN) used 30 vCPU-minutes.", "A calculation may also rest on runs that weren't added for it."]}}